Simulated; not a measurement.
{"title": "Fe dissolved in Ti₂AlC", "series": ["Fe in conducting carbides, between the sites", "Fe in conducting carbides, on a metal's site", "Fe in conducting carbides, on a non-metal's site", "Guests in Ti₂AlC, between the sites", "Guests in Ti₂AlC, on the Al site", "Guests in Ti₂AlC, on the C site", "Guests in Ti₂AlC, on the Ti site"], "method": "Plane-wave PAW DFT in our DFT code, in a neutral periodic cell of the ideal crystal, of fixed size, at 0 K, with no zero-point energy or spin–orbit coupling. The learned potential PET-OMat-S 1.0 proposed starting structures, and gives none of the values. r²SCAN relaxed them with quicker settings: a 2×2×2 k-mesh, a smearing of 0.2 eV, coarser grids, larger cores for a host's late metals, and plane waves that fade out around 390 eV. r²SCAN's energies are single points at those structures, on a 6×6×5 mesh (interpolated from a coarser one) with that cutoff at 510 eV and a search for lower electronic and magnetic states, and are extrapolated from a smearing of 0.1 eV to none. PBEsol, RPBE and optB86b-vdW gave single points on the coarse mesh, with spin only where r²SCAN has moments and with those structures stretched to each one's own lattice, and take r²SCAN's correction for the mesh.", "definitions": "A solution energy is that of putting one guest atom in the crystal, and is positive where that costs energy. The guest comes from body-centred cubic Fe, whose atoms' moments, in μB, are 2.6 in r²SCAN, 2.1 in PBEsol, 2.2 in RPBE and 2.1 in optB86b-vdW. A removed host atom joins its own pure element (hexagonal close-packed Ti; face-centred cubic Al; diamond), so energies for different sites aren't for one equilibrium. A relaxation volume is by how much the defect would swell the crystal at a fixed shape (which the bulk modulus also assumes), from the cell's pressure. The strain energy is roughly what that swelling would take off the solution energy, and hasn't been taken off.", "known_errors": "These solution energies haven't been checked against measurements. In tests, a final mesh 1.6 times as dense moved 9 solution energies by 0.03 eV on average (0.9% of their size, and 0.06 eV at most). Cells of twice the size moved 15 solution energies by 0.05 eV on average (1.4% of their size, and 0.19 eV at most). VASP in our DFT code's place moved 9 solution energies by 0.01 eV on average (0.3% of their size, and 0.03 eV at most).", "host": {"name": "Ti₂AlC", "structure": "layered MAX phase", "space_group": "P6_3/mmc (194)", "r²SCAN lattice constants, Å": [3.055, 3.055, 13.717], "r²SCAN bulk modulus, GPa": 147, "supercell": "128 sites, at least 12.22 Å from their images", "formation energy, eV per atom": {"r²SCAN": -0.83, "PBEsol": -0.77, "RPBE": -0.74, "optB86b-vdW": -0.77}, "r²SCAN mean Bader charges, e": {"Ti": 1.45, "Al": -0.82, "C": -2.07}}, "sites": {"on the Ti site": {"solution energy, eV": {"against pure Ti": {"r²SCAN": 2.25, "PBEsol": 1.84, "RPBE": 1.89, "optB86b-vdW": 1.88}}, "agreement": "r²SCAN, PBEsol, RPBE and optB86b-vdW put it from 1.84 to 2.25 eV, a spread of 18% of r²SCAN's value.", "in r²SCAN": {"guest's nearest atoms' distances, Å": {"C": [2.06, 2.06, 2.06]}, "guest's Bader charge, e": 0.4, "guest's Bader volume, Å³": 13.0, "guest's moment, μB": 2.57, "relaxation volume, Å³": -5.6, "guest's moment in the other methods, μB": {"PBEsol": 1.06, "RPBE": 1.76, "optB86b-vdW": 1.28}, "those distances in the perfect crystal, Å": {"C": [2.1, 2.1, 2.1]}, "guest's distance from the site, Å": 0.07, "largest move of a host atom, Å": 0.06, "strain energy of the fixed cell, eV": 0.01, "atoms around the guest (x y z from it, Å)": "C -1.52 -0.88 1.08; C 1.52 -0.88 1.08; C 0.00 1.75 1.08; Ti -1.52 0.87 2.22; Ti 1.52 0.87 2.22; Ti 0.00 -1.75 2.22; Al 1.48 0.85 -2.33; Al -1.48 0.85 -2.33; Al 0.00 -1.72 -2.33; Ti 1.52 2.63 -0.07; Ti -1.52 2.63 -0.07; Ti -1.52 -2.63 -0.07; Ti 3.04 0.00 -0.07; Ti -3.04 0.00 -0.07; Ti 1.52 -2.63 -0.07"}}, "on the Al site": {"solution energy, eV": {"against pure Al": {"r²SCAN": 1.95, "PBEsol": 2.16, "RPBE": 1.87, "optB86b-vdW": 2.08}}, "agreement": "r²SCAN, PBEsol, RPBE and optB86b-vdW put it from 1.87 to 2.16 eV, a spread of 15% of r²SCAN's value.", "in r²SCAN": {"guest's nearest atoms' distances, Å": {"Ti": [2.82, 2.82, 2.82, 2.82, 3.0, 3.0], "Al": [2.85, 2.85, 3.01, 3.02, 3.18, 3.18]}, "guest's Bader charge, e": -0.92, "guest's Bader volume, Å³": 21.4, "guest's moment, μB": 3.05, "relaxation volume, Å³": -1.6, "those distances in the perfect crystal, Å": {"Ti": [2.89, 2.89, 2.89, 2.89, 2.89, 2.89], "Al": [3.05, 3.05, 3.05, 3.05, 3.05, 3.05]}, "guest's distance from the site, Å": 0.21, "largest move of a host atom, Å": 0.06, "strain energy of the fixed cell, eV": 0.0, "atoms around the guest (x y z from it, Å)": "Ti 0.18 1.64 2.28; Ti 0.18 1.64 -2.28; Ti -1.34 -0.98 -2.28; Ti -1.34 -0.98 2.28; Al -2.84 -0.12 0.00; Al -1.33 2.52 0.00; Ti 1.69 -0.98 2.28; Ti 1.69 -0.98 -2.28; Al 1.68 2.50 0.00; Al -1.32 -2.71 0.00; Al 3.17 -0.10 0.00; Al 1.67 -2.71 0.00"}}, "on the C site": {"solution energy, eV": {"against pure C": {"r²SCAN": 5.74, "PBEsol": 4.79, "RPBE": 4.88, "optB86b-vdW": 4.83}}, "agreement": "r²SCAN, PBEsol, RPBE and optB86b-vdW put it from 4.79 to 5.74 eV, a spread of 17% of r²SCAN's value.", "in r²SCAN": {"guest's nearest atoms' distances, Å": {"Ti": [2.05, 2.19, 2.19, 2.59, 2.6], "C": [2.2, 2.2]}, "guest's Bader charge, e": -1.1, "guest's Bader volume, Å³": 15.8, "guest's moment, μB": 0.0, "relaxation volume, Å³": 6.7, "those distances in the perfect crystal, Å": {"Ti": [2.1, 2.1, 2.1, 2.1, 2.1, 2.1]}, "guest's distance from the site, Å": 0.9, "largest move of a host atom, Å": 0.61, "strain energy of the fixed cell, eV": 0.01, "atoms around the guest (x y z from it, Å)": "Ti 0.99 0.57 -1.71; Ti 0.83 -1.53 1.33; Ti -0.91 1.48 1.33; C 2.15 -0.45 -0.07; C 0.69 2.09 -0.08; Ti -0.74 -2.21 -1.14; Ti -2.29 0.46 -1.14; Ti 2.22 1.28 1.08; Ti -2.27 -1.31 1.15; C 0.75 -3.15 0.00; C -2.35 2.22 0.00; Ti 2.24 -2.22 -1.16; Ti -0.80 3.05 -1.16"}}, "added, as an interstitial": {"solution energy, eV": {"r²SCAN": 1.4, "PBEsol": 1.28, "RPBE": 1.26, "optB86b-vdW": 1.22}, "agreement": "r²SCAN, PBEsol, RPBE and optB86b-vdW put it from 1.22 to 1.40 eV, a spread of 13% of r²SCAN's value.", "in r²SCAN": {"form": "The guest lies off the sites, 1.14 Å from the nearest. Empty or shared site: Al (1.1 Å from the guest). An atom of Al lies off the sites, 2.26 Å from the guest.", "guest's nearest atoms' distances, Å": {"Al": [2.26, 2.33, 2.53, 2.9], "Ti": [2.62, 2.62, 2.88, 2.88]}, "guest's moment, μB": 2.27, "relaxation volume, Å³": 8.5, "guest's moment in the other methods, μB": {"PBEsol": 1.1, "RPBE": 1.72, "optB86b-vdW": 1.26}, "atoms around the guest (x y z from it, Å)": "Al 1.33 -1.83 0.00; Al -1.50 1.77 0.00; Al 1.91 1.66 0.00; Ti -1.28 -0.22 -2.28; Ti -1.28 -0.22 2.28; Ti 1.79 -0.22 -2.24; Ti 1.79 -0.22 2.24; Al -2.69 -1.07 0.00; Ti 0.25 2.39 -2.25; Ti 0.25 2.39 2.25; C 0.26 0.64 -3.43; C 0.26 0.64 3.43", "strain energy of the fixed cell, eV": 0.02}}}, "run_times": ["r²SCAN relaxation of the perfect supercell, in our DFT code (128 atoms): 74 s on 16 vCPUs (AMD EPYC).", "r²SCAN single points at the full cutoff, on the fine mesh with a search for lower electronic states, and on the coarse mesh, in our DFT code (128 atoms): 568 s on 32 vCPUs (Intel Xeon).", "single points in PBEsol, RPBE, optB86b-vdW, in our DFT code (128 atoms): 221 s on 8 vCPUs (AMD EPYC).", "relaxations of a reference crystal or molecule in each functional, in our DFT code, 10 runs (1 to 8 atoms): 5 to 60 s each on 8 vCPUs (AMD EPYC, Intel Xeon).", "a search for single sites' forms with the learned potential PET-OMat-S 1.0, which only proposes structures, 3 runs (128 atoms): 104 to 205 s each on 4 vCPUs (AMD EPYC).", "r²SCAN relaxations of one site, in our DFT code, 3 runs (128 atoms): 465 to 4,062 s each on 8 vCPUs (AMD EPYC 9755, Intel Xeon Platinum 8488C).", "r²SCAN single points at the full cutoff, on the fine mesh with a search for lower electronic states, and on the coarse mesh, in our DFT code, 8 runs (128 to 129 atoms): 34 to 58 s each on one H100.", "single points in PBEsol, RPBE, optB86b-vdW, in our DFT code, 4 runs (128 to 129 atoms): 16 to 227 s each on one H100.", "a search for forms and paths with the learned potential PET-OMat-S 1.0, which only proposes structures (129 atoms): 1,000 s on 8 vCPUs (AMD EPYC).", "a stretch of the search for the lowest path, which is many r²SCAN relaxations and elastic bands, in our DFT code (129 atoms): 341 s on one H100."]}